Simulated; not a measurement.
{"subject": "a clean grain boundary", "material": "TaN (WC type)", "boundary": "(32-53) twin boundary", "method": "Plane-wave PAW DFT in our DFT code, at 0 K, without vibrations or spin–orbit coupling. The cell is a periodic bicrystal of 104 atoms, with two equivalent boundaries about 14 Å apart. r²SCAN relaxed its atoms (to 0.01 eV/Å, from a shaken start in place of the program's test for saddles) and its third vector, with the other two held at r²SCAN's bulk lattice. The boundary's energy is the bicrystal's excess over the perfect crystal, on the same k-points in the plane. The work of separation is the energy to part one boundary into two faces in 2 times its repeat, so it has no plastic work and no larger reconstruction. The faces are as the cut leaves them, and may keep part of the boundary. They may also be rough, or rebuild within that repeat as they relax. r²SCAN relaxed the faces on a coarser mesh, and their energy is on one as fine as the bicrystal's. The values in PBEsol and RPBE are single points on r²SCAN's structures, scaled evenly to each method's own bulk volume. The bicrystal's mesh has 76 k-points, a Gaussian smearing of 0.15 eV is extrapolated to none, and the smooth cutoff's middle is 510 eV in r²SCAN, 480 eV in PBEsol and 480 eV in RPBE. The search for lower electronic states was on for these energies.", "search": "Potentials only proposed the structures. 4,330 trials, many with annealing, varied the grains' slide and the boundary's number of atoms, in repeats of up to 2 coincidence cells, at the crystal's own composition. Most ran on the learned potential NEP89, and the learned potential PET-MAD ranked the best. The first two searches, which were independent, did not end on the same energy. r²SCAN relaxed 5 candidates, and this is the lowest that ended soundly, or the simplest within 0.003 J/m² plus 0.7% of it. The cut is the weakest that the potential found in 811 trials, in the boundary's own repeat and a larger one. It tried flat and wavy cuts, and others from annealing which side each atom goes to, on a fitted count of broken bonds.", "lab_check": "Our energies of conducting compounds' boundaries have no lab check, as we found no usable measurement.", "our_tests": "These are of samples from all our crystals. Of 62 boundaries searched again, about three times as long and from other seeds, 4 fell by 3 to 5% in energy and no other by over 1%. In 30, grains 1.7 times as thick changed the energy by 1.3% on average (at most 6.5%), and the excess volume by 0.03 Å (10% of its mean). Relaxing 13 again, with no symmetry and the program's own tolerances and test for saddles, left 12 within 0.5%, while one grain of the other transformed. On six, VASP's r²SCAN was within 3% of our DFT code's in the work of separation, and in the energy within 4%, or 0.003 J/m² for a twin of 0.02.", "doubts": ["Its work of separation is an upper bound, as a larger repeat or a further search may find a weaker cut.", "Some of these results are doubtful; see the notes after them."], "geometry": {"relation": "The upper grain is the lower one turned by 180° about the boundary's normal.", "disorientation_deg": 77, "lower_grain's_directions": {"x": "[2-1-1-3]"}, "r²SCAN_lattice_constants_A": [2.937, 2.937, 2.885], "in_series": ["twins by 180° about the boundary's normal"]}, "boundary_energy_J_m2": {"r²SCAN": 3.325, "PBEsol": 3.393, "RPBE": 2.85}, "work_of_separation_J_m2": {"r²SCAN": 3.61, "PBEsol": 3.75, "RPBE": 2.92}, "agreement": "The methods agree on the sign of the boundary's energy, and span 16% of r²SCAN's value. The methods agree on the sign of the work of separation, and span 23% of r²SCAN's value.", "r²SCAN_plain_faces": {"about": "r²SCAN relaxed the perfect crystal's slab, 14 Å thick or more and in its smallest repeat, at the flat cut on this plane that the potential found weakest. Where the grains' planes differ, it's the mean of their two slabs. The work to those faces is the work of that cleaving less the boundary's energy.", "work_of_cleaving_the_perfect_crystal_J_m2": 7.11, "work_of_separation_to_those_faces_J_m2": 3.79}, "r²SCAN_form": {"about": "A bond joins unlike atoms within 2.78 Å, so any between like atoms go uncounted. An atom is disturbed if its nearest shells, of twelve or more atoms, lie, as a root mean square, over a tenth of the shortest bond from their places in either grain. A hole's radius is the distance from its middle to the nearest nucleus. Counts are for one boundary.", "excess_volume_A3_per_A2": 0.63, "repeat_in_coincidence_cells": 1, "repeat's_area_A2": 43.2, "the_boundary's_plane_is": "no mirror or glide plane", "disturbed_atoms_per_nm2": 53.3, "net_bonds_missing_per_nm2": 20.8, "bonds_cut_in_separation_per_nm2": 23.2, "shortest_distances_A": {"bicrystal": {"N–N": 2.72, "N–Ta": 1.96, "Ta–Ta": 2.7}, "bulk": {"N–N": 2.88, "N–Ta": 2.23, "Ta–Ta": 2.88}}, "roomiest_hole's_radius_A": {"bicrystal": 2.1, "bulk": 1.84}}, "r²SCAN_sites": {"about": "The 12 most disturbed of the boundary's unlike sites, and then the bulk's.", "columns": ["element", "height_over_the_boundary_A", "in_each_repeat", "bonds", "shortest_bond_A", "mean_bond_A", "voronoi_volume_A3", "bader_charge_e", "moment_muB"], "rows": [["N", 0.9, 1, 6, 2.05, 2.29, 11.7, -1.68, 0.0], ["N", -1.19, 1, 5, 2.02, 2.15, 10.9, -1.73, 0.01], ["Ta", -0.03, 1, 4, 1.96, 2.19, 14.5, 1.55, 0.14], ["Ta", 0.07, 1, 4, 2.05, 2.21, 12.5, 1.37, 0.0], ["Ta", -0.03, 1, 4, 2.02, 2.14, 13.5, 1.47, 0.01], ["N", 1.57, 1, 4, 1.96, 2.11, 13.3, -1.65, 0.01], ["Ta", 1.87, 1, 5, 2.13, 2.21, 12.5, 1.69, -0.05], ["N", -1.74, 1, 5, 2.07, 2.17, 11.9, -1.61, 0.0], ["N", 0.44, 1, 5, 2.13, 2.26, 13.2, -1.67, 0.01], ["Ta", -1.68, 1, 6, 2.13, 2.27, 11.6, 1.75, 0.15], ["Ta", -2.18, 1, 5, 2.14, 2.25, 12.8, 1.48, 0.0], ["N", -0.7, 1, 5, 2.04, 2.17, 11.7, -1.68, 0.01], ["Ta", "bulk", null, 6, 2.23, 2.23, 10.8, 1.66, 0.0], ["N", "bulk", null, 6, 2.23, 2.23, 10.8, -1.66, 0.0]]}, "r²SCAN_other_forms": [{"repeat_in_coincidence_cells": 1, "boundary_energy_J_m2": 3.447, "excess_volume_A3_per_A2": 0.53}, {"repeat_in_coincidence_cells": 1, "boundary_energy_J_m2": 3.568, "excess_volume_A3_per_A2": 0.79}], "r²SCAN_structure": {"about": "The relaxed bicrystal, in Cartesian Å. One boundary lies at z = 13.60, and the other at about 0.", "cell": [[4.116, 0.0, 0.0], [0.901, 10.492, 0.0], [0.0, 0.0, 27.19]], "atoms": ["Ta 3.07 6.81 0.07", "N 1.28 10.36 0.44", "N 0.79 6.41 0.90", "Ta 1.49 8.51 1.45", "N 3.62 2.63 1.57", "Ta 0.63 4.52 1.87", "N 3.54 9.14 2.02", "Ta 3.76 0.62 2.37", "N 2.65 5.09 2.55", "Ta 3.67 7.06 2.92", "N 1.68 1.12 3.08", "Ta 2.69 3.08 3.38", "N 1.61 7.68 3.50", "Ta 2.63 9.64 3.91", "N 0.65 3.71 3.96", "Ta 1.66 5.64 4.39", "N 4.69 10.25 4.48", "Ta 0.69 1.68 4.90", "N 3.71 6.26 4.99", "Ta 4.73 8.21 5.40", "N 2.74 2.30 5.50", "Ta 3.76 4.23 5.90", "N 2.67 8.82 5.98", "Ta 2.78 0.28 6.41", "N 1.70 4.85 6.47", "Ta 2.71 6.80 6.89", "N 0.72 0.89 6.99", "Ta 1.73 2.82 7.40", "N 0.65 7.42 7.47", "Ta 1.66 9.35 7.90", "N 3.80 3.45 7.98", "Ta 0.69 5.39 8.38", "N 3.72 9.97 8.48", "Ta 3.83 1.40 8.92", "N 2.75 6.01 8.96", "Ta 3.76 7.94 9.38", "N 1.77 2.03 9.51", "Ta 2.79 3.99 9.89", "N 1.69 8.56 9.98", "Ta 2.70 10.48 10.44", "N 0.74 4.61 10.45", "Ta 1.76 6.56 10.87", "N 3.89 0.59 10.92", "N 3.84 7.16 11.41", "Ta 0.72 2.54 11.41", "N 2.91 3.35 11.85", "Ta 4.73 9.08 11.91", "Ta 3.92 5.19 12.40", "N 2.69 9.46 12.41", "N 1.87 5.78 12.89", "Ta 1.63 0.62 13.56", "Ta 2.49 7.61 13.56", "Ta 1.94 3.68 13.67", "N 3.73 0.13 14.03", "N 4.23 4.08 14.50", "Ta 3.53 1.99 15.05", "N 1.39 7.87 15.16", "Ta 4.39 5.97 15.46", "N 1.48 1.35 15.62", "Ta 1.26 9.87 15.97", "N 2.37 5.40 16.14", "Ta 1.35 3.44 16.51", "N 3.33 9.37 16.68", "Ta 2.32 7.41 16.98", "N 3.41 2.81 17.10", "Ta 2.39 0.85 17.50", "N 4.37 6.78 17.55", "Ta 3.36 4.86 17.98", "N 0.33 0.24 18.07", "Ta 4.33 8.81 18.50", "N 1.30 4.23 18.58", "Ta 0.29 2.28 18.99", "N 2.28 8.19 19.09", "Ta 1.26 6.26 19.49", "N 2.35 1.67 19.58", "Ta 2.23 10.21 20.00", "N 3.32 5.64 20.07", "Ta 2.31 3.70 20.48", "N 4.29 9.60 20.59", "Ta 3.28 7.67 21.00", "N 4.36 3.08 21.06", "Ta 3.36 1.14 21.49", "N 1.22 7.05 21.57", "Ta 4.32 5.11 21.98", "N 1.30 0.52 22.08", "Ta 1.19 9.09 22.51", "N 2.26 4.48 22.56", "Ta 1.25 2.55 22.98", "N 3.25 8.46 23.10", "Ta 2.22 6.50 23.48", "N 3.33 1.93 23.57", "Ta 2.31 0.01 24.03", "N 4.28 5.88 24.05", "Ta 3.26 3.94 24.46", "N 1.12 9.90 24.52", "N 1.18 3.33 25.01", "Ta 4.29 7.95 25.01", "N 2.11 7.14 25.45", "Ta 0.29 1.41 25.51", "Ta 1.10 5.30 25.99", "N 2.33 1.03 26.00", "N 3.14 4.72 26.49", "Ta 3.38 9.87 27.16", "Ta 2.53 2.88 27.16"]}, "notes_on_the_results": {"doubts": ["Few or none of the search's random starts led straight to this form, so a lower one may well exist.", "In r²SCAN the bicrystal is spin-polarised.", "In r²SCAN, PBEsol and RPBE the cleaved cell is spin-polarised."]}, "run_times": ["search for the boundary's low forms, on the learned potential NEP89 (in LAMMPS) and the learned potential PET-MAD, 4 runs: 1,042 to 1,397 s each on 16 vCPUs (AMD EPYC, Intel Xeon).", "r²SCAN relaxation of the bulk, in our DFT code (2 atoms): 33 s on 16 vCPUs (AMD EPYC).", "r²SCAN relaxation of one form of the boundary, with single points of it and of the perfect crystal, in our DFT code, 4 runs (96 to 104 atoms): 1,642 to 3,123 s each on 16 vCPUs (Intel Xeon, Intel Xeon 6975P-C).", "r²SCAN relaxation of one form of the boundary, with single points of it and of the perfect crystal, in our DFT code (196 atoms): 5,544 s on 32 vCPUs (Intel Xeon).", "r²SCAN single points of the bicrystal and the perfect crystal, in our DFT code (104 atoms): 4,864 s on 32 vCPUs (Intel Xeon).", "search for the weakest cut, on the learned potential PET-MAD, 2 runs (104 to 208 atoms): 141 to 370 s each on 16 vCPUs (AMD EPYC).", "r²SCAN relaxation and single point of the cleaved cell, in our DFT code, 2 runs (104 atoms): 6,586 to 21,810 s each on 32 vCPUs (AMD EPYC 9755, Intel Xeon).", "search for the weakest cut, by annealing on broken bonds and then on the learned potential PET-MAD, 2 runs (104 to 208 atoms): 171 to 815 s each on 16 vCPUs (AMD EPYC, Intel Xeon).", "r²SCAN relaxation and single point of the cleaved cell, in our DFT code, 2 runs (58 to 208 atoms): 192 to 1,642 s each on one H100.", "PBEsol relaxation of the bulk, in our DFT code (2 atoms): 27 s on 16 vCPUs (AMD EPYC).", "PBEsol single points of the bicrystal and the perfect crystal, in our DFT code (54 atoms): 55 s on one H100.", "PBEsol single point of the cleaved cell, in our DFT code (208 atoms): 216 s on one H100.", "RPBE relaxation of the bulk, in our DFT code (2 atoms): 26 s on 16 vCPUs (AMD EPYC).", "RPBE single points of the bicrystal and the perfect crystal, in our DFT code (104 atoms): 55 s on one H100.", "RPBE single point of the cleaved cell, in our DFT code (208 atoms): 284 s on one H100.", "r²SCAN single points of the bicrystal and the perfect crystal, in our DFT code, 2 runs (96 to 100 atoms): 70 to 71 s each on one H100.", "search for the perfect crystal's weakest flat cut, on the learned potential PET-MAD (58 atoms): 34 s on 8 vCPUs (AMD EPYC)."]}